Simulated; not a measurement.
{"series": "Pairs of Mn on a site of Ga with a defect on a site of N in wurtzite GaN, at the charge -1", "what_changes": "the partner", "about": "These values are gathered from the members' own records, and the series may have further members that aren't given here. A pair of members is compared in the methods that have both. The methods disagree on it if two put it in opposite orders, each by more than any stated margin, and it's otherwise too close to tell if one is within that margin. Signs are counted likewise. A percentage is null where the mean size is within the margin. Agreement between methods doesn't show that they're right.", "quantities": [{"quantity": "the relaxation volume with the Fermi level tied to the valence band's edge, in Å³", "methods_and_checks": ["Plane-wave PAW DFT, from supercells' stresses, with each method on its own lattice. Against measurements, and as a share of their mean size, HSE06 missed the volumes of 12 dopants in Si, Ge, GaAs and diamond by 20% on average, the pressure shifts of 16 levels in Si, Ge, GaAs and InP by 19%, and the traceless dipoles of 6 defects in Si and diamond by 26%, with every clear sign right. Most of those levels' shifts are largely the band's own. No other host was checked, and so no oxide or nitride."], "members": [{"member": "As on a site of N", "HSE06": 20.5, "DD-r²SCAN": 20.3, "r²SCAN": 19.9}, {"member": "F on a site of N", "HSE06": 8.7, "DD-r²SCAN": 8.2, "r²SCAN": 8.2}, {"member": "a vacancy of N", "HSE06": -1.3, "DD-r²SCAN": -1.3, "r²SCAN": -2.8}], "agreement": {"margin": 0.7, "all methods": {"on_each_member's_sign": {"agree": 3, "disagree": 0}, "on_each_pair's_order": {"agree": 3, "disagree": 0}}, "DD-r²SCAN against HSE06": {"on_each_member's_sign": {"agree": 3, "disagree": 0}, "on_each_pair's_order": {"agree": 3, "disagree": 0}, "mean_difference": -0.233, "mean_absolute_difference_as_percent_of_the_mean_size": 2.3, "mean_absolute_difference_in_changes_between_members_as_percent_of_their_mean_size": 2.3}, "r²SCAN against HSE06": {"on_each_member's_sign": {"agree": 3, "disagree": 0}, "on_each_pair's_order": {"agree": 3, "disagree": 0}, "mean_difference": -0.867, "mean_absolute_difference_as_percent_of_the_mean_size": 8.5, "mean_absolute_difference_in_changes_between_members_as_percent_of_their_mean_size": 4.6}}}]}